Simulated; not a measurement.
{"series": "Paramagnetic pairs with Ge on a site of Al in wurtzite AlN, at the charge -1", "what_changes": "its partner (a small v is a vacancy)", "about": "These values are gathered from the members' own records, and the series may have further members that aren't given here. A pair of members is compared in the methods that have both. The methods disagree on it if two put it in opposite orders, each by more than any stated margin, and it's otherwise too close to tell if one is within that margin. Signs are counted likewise. A percentage is null where the mean size is within the margin. Agreement between methods doesn't show that they're right.", "quantities": [{"quantity": "the principal hyperfine coupling of ²⁷Al, for the shell and along the axis where it's largest in HSE06, in MHz", "methods_and_checks": ["These are calculated by DFT in VASP, in HSE06, a dielectric-dependent PBE0, r²SCAN and PBEsol, all at HSE06's static structure, with no spin–orbit coupling. Even in the hybrids, a small isotropic part can be off by tens of per cent or more for that reason, as each record's tests on radicals show. Each cell has one k-point. For the same spin density a coupling goes as 1/S. Against measured couplings, HSE06's median error in size was 7% for nuclei other than transition-metal guests' own, which passed our check, and 39% for those, which missed it: d³ and d⁵ ions were too small, and the d⁷ and d⁸ ions of Co, Ni and Cu too large."], "members": [{"member": "Be_Al, S = 1/2", "note": "never the lowest charge. In PBEsol this coupling differs between the one k-point and a mesh by 41% of the larger.", "HSE06": 21.2, "DD-PBE0": 21.4, "r²SCAN": 21.6, "PBEsol": 25.4}, {"member": "C_N, S = 1/2", "note": "never the lowest charge. In PBEsol this coupling differs between the one k-point and a mesh by 26% of the larger.", "HSE06": 18.1, "DD-PBE0": 18.2, "r²SCAN": 18.8, "PBEsol": 20.4}, {"member": "Ca_Al, S = 1/2", "note": "never the lowest charge. In PBEsol this coupling differs between the one k-point and a mesh by 15% of the larger.", "HSE06": 31.1, "DD-PBE0": 31.3, "r²SCAN": 31.7, "PBEsol": 32.2}, {"member": "Ge_Al, S = 1/2", "note": "never the lowest charge. In PBEsol this coupling differs between the one k-point and a mesh by 15% of the larger.", "HSE06": 14.9, "DD-PBE0": 14.9, "r²SCAN": 15.5, "PBEsol": 16.3}, {"member": "H_i, S = 1/2", "note": "never the lowest charge. In PBEsol this coupling differs between the one k-point and a mesh by 51% of the larger.", "HSE06": 7.71, "DD-PBE0": 7.7, "r²SCAN": 8.66, "PBEsol": 12.2}, {"member": "Hf_Al, S = 1/2", "HSE06": 28.3, "DD-PBE0": 28.5, "r²SCAN": 29.5, "PBEsol": 30.0}, {"member": "Mg_Al, S = 1/2", "note": "never the lowest charge. In PBEsol this coupling differs between the one k-point and a mesh by 16% of the larger.", "HSE06": 26.4, "DD-PBE0": 26.6, "r²SCAN": 26.8, "PBEsol": 26.8}, {"member": "N_i, S = 1/2", "note": "never the lowest charge. In PBEsol this coupling differs between the one k-point and a mesh by 17% of the larger.", "HSE06": 16.6, "DD-PBE0": 16.8, "r²SCAN": 17.5, "PBEsol": 19.3}, {"member": "O_N, S = 1/2", "note": "never the lowest charge", "HSE06": 86.6, "DD-PBE0": 87.4, "r²SCAN": 94.4, "PBEsol": 88.4}, {"member": "S_N, S = 1/2", "HSE06": 15.5, "DD-PBE0": 15.6, "r²SCAN": 16.6, "PBEsol": 18.6}, {"member": "Si_Al, S = 1/2", "note": "never the lowest charge", "HSE06": 19.8, "DD-PBE0": 20.0, "r²SCAN": 21.6, "PBEsol": 22.4}, {"member": "Ti_Al, S = 1/2", "note": "the PAW file's error in its metal's a is large", "HSE06": 17.4, "DD-PBE0": 17.7, "r²SCAN": 21.8, "PBEsol": 23.4}, {"member": "Zn_Al, S = 1/2", "note": "never the lowest charge. In PBEsol this coupling differs between the one k-point and a mesh by 19% of the larger.", "HSE06": 26.7, "DD-PBE0": 26.9, "r²SCAN": 27.0, "PBEsol": 27.4}, {"member": "Zr_Al, S = 1/2", "note": "a small coupling of Zr is rough; the PAW file's error in its metal's a is large", "HSE06": 24.8, "DD-PBE0": 25.0, "r²SCAN": 25.9, "PBEsol": 26.5}, {"member": "v_Al, S = 1/2", "HSE06": -30.1, "DD-PBE0": -29.9, "r²SCAN": -29.0, "PBEsol": -21.2}, {"member": "v_N, S = 1/2", "note": "never the lowest charge", "HSE06": 348.0, "DD-PBE0": 348.0, "r²SCAN": 335.0, "PBEsol": 327.0}], "agreement": {"margin": 1.0, "all methods": {"on_each_member's_sign": {"agree": 16, "disagree": 0}, "on_each_pair's_order": {"agree": 110, "disagree": 0, "too_close_to_tell": 10}}, "DD-PBE0 against HSE06": {"on_each_member's_sign": {"agree": 16, "disagree": 0}, "on_each_pair's_order": {"agree": 116, "disagree": 0, "too_close_to_tell": 4}, "mean_difference": 0.193, "mean_absolute_difference_as_percent_of_the_mean_size": 0.4, "mean_absolute_difference_in_changes_between_members_as_percent_of_their_mean_size": 0.3}, "r²SCAN against HSE06": {"on_each_member's_sign": {"agree": 16, "disagree": 0}, "on_each_pair's_order": {"agree": 111, "disagree": 0, "too_close_to_tell": 9}, "mean_difference": 0.647, "mean_absolute_difference_as_percent_of_the_mean_size": 5.0, "mean_absolute_difference_in_changes_between_members_as_percent_of_their_mean_size": 5.5}, "PBEsol against HSE06": {"on_each_member's_sign": {"agree": 16, "disagree": 0}, "on_each_pair's_order": {"agree": 112, "disagree": 0, "too_close_to_tell": 8}, "mean_difference": 1.38, "mean_absolute_difference_as_percent_of_the_mean_size": 8.7, "mean_absolute_difference_in_changes_between_members_as_percent_of_their_mean_size": 8.6}}}, {"quantity": "the principal hyperfine coupling of ¹⁴N, for the shell and along the axis where it's largest in HSE06, in MHz", "methods_and_checks": ["These are calculated by DFT in VASP, in HSE06, a dielectric-dependent PBE0, r²SCAN and PBEsol, all at HSE06's static structure, with no spin–orbit coupling. Even in the hybrids, a small isotropic part can be off by tens of per cent or more for that reason, as each record's tests on radicals show. Each cell has one k-point. For the same spin density a coupling goes as 1/S. Against measured couplings, HSE06's median error in size was 7% for nuclei other than transition-metal guests' own, which passed our check, and 39% for those, which missed it: d³ and d⁵ ions were too small, and the d⁷ and d⁸ ions of Co, Ni and Cu too large."], "members": [{"member": "Be_Al, S = 1/2", "note": "never the lowest charge", "HSE06": 91.6, "DD-PBE0": 91.7, "r²SCAN": 94.2, "PBEsol": 83.3}, {"member": "C_N, S = 1/2", "note": "never the lowest charge", "HSE06": 82.5, "DD-PBE0": 82.5, "r²SCAN": 85.3, "PBEsol": 73.8}, {"member": "Ca_Al, S = 1/2", "note": "never the lowest charge", "HSE06": 85.9, "DD-PBE0": 86.0, "r²SCAN": 89.2, "PBEsol": 80.4}, {"member": "Ge_Al, S = 1/2", "note": "never the lowest charge", "HSE06": 72.6, "DD-PBE0": 72.8, "r²SCAN": 75.4, "PBEsol": 70.4}, {"member": "H_i, S = 1/2", "note": "never the lowest charge", "HSE06": 88.7, "DD-PBE0": 88.4, "r²SCAN": 92.6, "PBEsol": 76.3}, {"member": "Hf_Al, S = 1/2", "HSE06": 18.4, "DD-PBE0": 18.6, "r²SCAN": 19.8, "PBEsol": 19.1}, {"member": "Mg_Al, S = 1/2", "note": "never the lowest charge", "HSE06": 90.1, "DD-PBE0": 90.2, "r²SCAN": 93.1, "PBEsol": 82.9}, {"member": "N_i, S = 1/2", "note": "never the lowest charge", "HSE06": 63.2, "DD-PBE0": 63.2, "r²SCAN": 66.8, "PBEsol": 59.8}, {"member": "O_N, S = 1/2", "note": "never the lowest charge", "HSE06": 71.8, "DD-PBE0": 71.7, "r²SCAN": 74.7, "PBEsol": 66.5}, {"member": "S_N, S = 1/2", "HSE06": 21.9, "DD-PBE0": 21.9, "r²SCAN": 24.5, "PBEsol": 21.6}, {"member": "Si_Al, S = 1/2", "note": "never the lowest charge", "HSE06": 39.3, "DD-PBE0": 39.3, "r²SCAN": 41.7, "PBEsol": 36.4}, {"member": "Ti_Al, S = 1/2", "note": "the PAW file's error in its metal's a is large", "HSE06": -4.87, "DD-PBE0": -4.81, "r²SCAN": -5.41, "PBEsol": -3.79}, {"member": "Zn_Al, S = 1/2", "note": "never the lowest charge", "HSE06": 89.7, "DD-PBE0": 89.8, "r²SCAN": 92.6, "PBEsol": 81.6}, {"member": "Zr_Al, S = 1/2", "note": "a small coupling of Zr is rough; the PAW file's error in its metal's a is large", "HSE06": 12.3, "DD-PBE0": 12.4, "r²SCAN": 13.8, "PBEsol": 13.9}, {"member": "v_Al, S = 1/2", "HSE06": 101.0, "DD-PBE0": 100.0, "r²SCAN": 116.0, "PBEsol": 71.6}, {"member": "v_N, S = 1/2", "note": "never the lowest charge", "HSE06": 29.7, "DD-PBE0": 29.7, "r²SCAN": 32.0, "PBEsol": 27.3}], "agreement": {"margin": 1.0, "all methods": {"on_each_member's_sign": {"agree": 16, "disagree": 0}, "on_each_pair's_order": {"agree": 108, "disagree": 7, "too_close_to_tell": 5}}, "DD-PBE0 against HSE06": {"on_each_member's_sign": {"agree": 16, "disagree": 0}, "on_each_pair's_order": {"agree": 117, "disagree": 0, "too_close_to_tell": 3}, "mean_difference": -0.0275, "mean_absolute_difference_as_percent_of_the_mean_size": 0.2, "mean_absolute_difference_in_changes_between_members_as_percent_of_their_mean_size": 0.6}, "r²SCAN against HSE06": {"on_each_member's_sign": {"agree": 16, "disagree": 0}, "on_each_pair's_order": {"agree": 116, "disagree": 0, "too_close_to_tell": 4}, "mean_difference": 3.28, "mean_absolute_difference_as_percent_of_the_mean_size": 5.6, "mean_absolute_difference_in_changes_between_members_as_percent_of_their_mean_size": 6.4}, "PBEsol against HSE06": {"on_each_member's_sign": {"agree": 16, "disagree": 0}, "on_each_pair's_order": {"agree": 109, "disagree": 7, "too_close_to_tell": 4}, "mean_difference": -5.79, "mean_absolute_difference_as_percent_of_the_mean_size": 10.3, "mean_absolute_difference_in_changes_between_members_as_percent_of_their_mean_size": 18.9}}}]}